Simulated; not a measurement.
{"formula": "TlGaSi3O8", "space_group": "P-1", "property": "Bader charges", "method": {"name": "r²SCAN, with Bader's analysis of the density", "program": "our DFT code", "known_error": "In our tests on over 100 crystals, our DFT code's and VASP's mean charges of an element differed by 0.01 e in the median, and by about 0.3 e at most, in perchlorates, where our DFT code's match a calculation with all the electrons."}, "notes": ["Sites are numbered by element in the order of the structure's list, and are given only where an element's atoms differ by 0.05 e or more.", "A Bader charge is not an oxidation state: in a salt it's usually smaller, and in an alloy it also counts how the atoms share the space.", "Our own script averages the atoms' charges, and gives any maximum of the density on a bond between two like atoms of a non-metal or metalloid to those atoms.", "The values leave out spin–orbit coupling.", "The remaining notes are on the crystal's structure and ground state.", "The gap in r²SCAN is typically 20 to 30% too narrow, by our tests.", "With spin–orbit coupling a gap in r²SCAN is usually too narrow, so it needn't be nearer the real one than the gap without."], "values": {"mean_charges_e": {"Tl": 0.85, "Ga": 2.03, "Si": 3.35, "O": -1.62}, "charges_of_unlike_sites_e": {"O1": -1.54, "O2": -1.54, "O3": -1.7, "O4": -1.52, "O5": -1.69, "O6": -1.69, "O7": -1.55, "O8": -1.7}, "mean_basin_volumes_Å3": {"Tl": 31.5, "Ga": 8.6, "Si": 2.8, "O": 17.7}}, "structure": {"cell": {"a": 7.313, "b": 7.746, "c": 8.091, "alpha": 110.57, "beta": 106.18, "gamma": 104.4}, "sites": [["Tl", "2i", 0.1585, 0.3011, 0.2767], ["Ga", "2i", 0.207, 0.8152, 0.2004], ["Si", "2i", 0.2395, 0.1952, 0.8173], ["Si", "2i", 0.3206, 0.6024, 0.8454], ["Si", "2i", 0.3466, 0.8356, 0.6044], ["O", "2i", 0.0331, 0.1415, 0.8546], ["O", "2i", 0.1833, 0.6459, 0.9656], ["O", "2i", 0.2395, 0.9968, 0.66], ["O", "2i", 0.2593, 0.7157, 0.3727], ["O", "2i", 0.2659, 0.3628, 0.7388], ["O", "2i", 0.2661, 0.6665, 0.673], ["O", "2i", 0.4066, 0.0605, 0.2901], ["O", "2i", 0.433, 0.2824, 0.0231]], "relaxed_in": "r²SCAN", "starting_structure": "a guess, made by putting other elements into another crystal's structure, and relaxing or resizing it with learned potentials"}, "ground_state": {"method": "r²SCAN", "program": "our DFT code", "energy_above_hull_meV_per_atom": 0, "magnetic_order": "none"}, "run_times": {"this_property": ["Our DFT code, r²SCAN single point with Bader charges (26 atoms, 120 k-points): 12 s on 16 vCPUs (AMD EPYC)."]}}